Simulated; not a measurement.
{"formula": "Ca3Rh7Ga2", "space_group": "R-3m", "property": "plasma frequency and Fermi velocity", "method": {"name": "r²SCAN", "program": "The DFT code and BoltzTraP2 26.3.1", "known_error": "In our tests on 28 metals, its plasma frequencies missed the measured ones by 13% in the median and were mostly too high, most of all in the magnets Fe and FeSn, at 1.7 and 2.6 times the measured."}, "notes": ["BoltzTraP2 interpolated the bands from 290 irreducible k-points. The sums over the Fermi surface are at 300 K, without spin–orbit coupling. The plasma frequency is Drude's, unscreened. All electrons are taken to have one mean free path λ, which isn't calculated. Correlations that make electrons heavier are left out."], "structure": {"cell": {"a": 5.427, "c": 24.321}, "sites": [["Ca", "3a", 0, 0, 0], ["Ca", "6c", 0, 0, 0.1398], ["Rh", "3b", 0, 0, 0.5], ["Rh", "18h", 0.1647, 0.8353, 0.2524], ["Ga", "6c", 0, 0, 0.335]], "relaxed_in": "r²SCAN", "starting_structure": "a guess, made by putting other elements into another crystal's structure, and relaxing or resizing it with learned potentials"}, "values": {"plasma_frequency_eV": 2.69, "rms_fermi_velocity_1e5_m_per_s": 3.59, "resistivity_times_mean_free_path_1e-16_ohm_m2": 26.7, "lowest_plasma_frequency_eV": 1.9, "highest_plasma_frequency_eV": 3.01, "resistivity_times_mean_free_path_along_best_axis_1e-16_ohm_m2": 22.0, "resistivity_times_mean_free_path_along_worst_axis_1e-16_ohm_m2": 46.7}, "ground_state": {"method": "r²SCAN", "program": "dft", "energy_above_hull_meV_per_atom": 0, "magnetic_order": "none"}, "notes_on_the_results": {"notes": ["The plasma frequency is 3.01 eV in the ab plane and 1.90 along c, with a root mean square of 2.69. On their own k-mesh, these sums have 0.37 states per eV and atom at the Fermi level.", "The resistivity times λ is 22.0 × 10⁻¹⁶ Ω m² in the ab plane and 46.7 along c, with a harmonic mean of 26.7."]}, "run_times": {"this_property": ["r²SCAN single point with band energies (12 atoms, 242 k-points, bands at 48 k-points): 24 s on 4 vCPUs (AMD EPYC).", "r²SCAN single point with band energies, 4 runs (12 atoms, 242 k-points): from 12 s (bands at 132 k-points) to 27 s (bands at 320 k-points) on 16 vCPUs (AMD EPYC), summing to 86 s.", "BoltzTraP2, band interpolation and Boltzmann transport, 3 runs (12 atoms, 8 bands): from 5 s (48 irreducible k-points) to 6 s (290 irreducible k-points) on 4 vCPUs (AMD EPYC), summing to 16 s.", "Together these used 26 vCPU-minutes."]}}